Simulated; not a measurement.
{"series": "Local modes of Si_B–H_i(0) across hosts", "what_changes": "the host", "about": "These values are gathered from the members' own records, and the series may have further members that aren't given here. A pair of members is compared in the methods that have both. The methods disagree on it if two put it in opposite orders, each by more than any stated margin, and it's otherwise too close to tell if one is within that margin. Signs are counted likewise. A percentage is null where the mean size is within the margin. Agreement between methods doesn't show that they're right.", "quantities": [{"quantity": "the harmonic wavenumber of the highest local vibrational mode of the defect's light atoms and their neighbours, in cm⁻¹", "methods_and_checks": ["Plane-wave PAW DFT in VASP, by finite displacements, in cells of 64 to 224 sites. Each method relaxes the defect itself, on one fixed lattice. A mode counts as local only outside the host's phonon bands, so a defect with none may still vibrate faster than one whose mode lies in a gap between them. Another method's value is for the mode that is highest in r²SCAN, though it may not be that method's own highest. It's r²SCAN's value times their ratio, which may be from a smaller cell or fewer k-points. A small v is a vacancy. For modes of H, r²SCAN passed a check against 43 measured lines, mostly stretches, in Si, Ge, III–V and II–VI compounds and oxides. Taking the anharmonic fundamental where one is given, it was 3.3% off on average and 12% at worst, and its changes between defects in one host were 15% off, with the right sign in all 61 that were over 3%. Ten of those stretches have only a harmonic value, which was 5% too high on average. With the same anharmonic shifts, HSE06 was about 4% off (mostly too high), PBEsol 6% (mostly too low) and RPBE 3%."], "members": [{"member": "bulk hexagonal BN", "note": "In r²SCAN it lies 64% above the host's phonon bands. The light atom with the largest share is H (97%), which is nearest to Si at 1.44 Å.", "r²SCAN": 2535.0, "HSE06": 2553.0, "PBEsol": 2413.0, "RPBE": 2492.0}, {"member": "cubic BN", "note": "In r²SCAN it lies 106% above the host's phonon bands. The light atom with the largest share is H (97%), which is nearest to Si at 1.41 Å and B at 1.58 Å.", "r²SCAN": 2698.0, "HSE06": 2715.0, "PBEsol": 2587.0, "RPBE": 2632.0}, {"member": "zinc-blende BAs", "note": "In r²SCAN it lies 161% above the host's phonon bands. The light atom with the largest share is H (98%), which is nearest to Si at 1.53 Å.", "r²SCAN": 1911.0, "HSE06": 1888.0, "PBEsol": 1739.0, "RPBE": 1807.0}], "agreement": {"margin": 10.0, "all methods": {"on_each_member's_sign": {"agree": 3, "disagree": 0}, "on_each_pair's_order": {"agree": 3, "disagree": 0}}, "HSE06 against r²SCAN": {"on_each_member's_sign": {"agree": 3, "disagree": 0}, "on_each_pair's_order": {"agree": 3, "disagree": 0}, "mean_difference": 4.0, "mean_absolute_difference_as_percent_of_the_mean_size": 0.8, "mean_absolute_difference_in_changes_between_members_as_percent_of_their_mean_size": 5.2}, "PBEsol against r²SCAN": {"on_each_member's_sign": {"agree": 3, "disagree": 0}, "on_each_pair's_order": {"agree": 3, "disagree": 0}, "mean_difference": -135.0, "mean_absolute_difference_as_percent_of_the_mean_size": 5.7, "mean_absolute_difference_in_changes_between_members_as_percent_of_their_mean_size": 7.8}, "RPBE against r²SCAN": {"on_each_member's_sign": {"agree": 3, "disagree": 0}, "on_each_pair's_order": {"agree": 3, "disagree": 0}, "mean_difference": -71.0, "mean_absolute_difference_as_percent_of_the_mean_size": 3.0, "mean_absolute_difference_in_changes_between_members_as_percent_of_their_mean_size": 7.8}}}]}